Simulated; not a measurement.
{"formula": "Y2AtCl2", "space_group": "C2/m", "property": "Bader charges", "method": {"name": "r²SCAN+rVV10, with Bader's analysis of the density", "program": "our DFT code", "known_error": "In our tests on over 100 crystals, our DFT code's and VASP's mean charges of an element differed by 0.01 e in the median, and by about 0.3 e at most, in perchlorates, where our DFT code's match a calculation with all the electrons."}, "notes": ["Sites are numbered by element in the order of the structure's list, and are given only where an element's atoms differ by 0.05 e or more.", "A Bader charge is not an oxidation state: in a salt it's usually smaller, and in an alloy it also counts how the atoms share the space.", "Our own script averages the atoms' charges, and gives any maximum of the density on a bond between two like atoms of a non-metal or metalloid to those atoms.", "The values leave out spin–orbit coupling.", "The remaining notes are on the crystal's structure and ground state.", "Nearly all the compounds of At from which the hull is built are copies of like elements' compounds, so a missing competing phase is likelier than usual.", "Spin–orbit coupling, left out unless a result names it, is strong in At. In our r²SCAN tests it raised four astatides' formation energies by 0.2 eV per At atom, lowered KAtF₄'s by as much, and narrowed the astatides' gaps by up to 0.9 eV."], "caution": "The crystal's structure or ground state is in some doubt; see the notes after the results.", "values": {"mean_charges_e": {"Y": 1.16, "At": -0.65, "Cl": -0.83}, "charges_of_unlike_sites_e": {"Y1": 0.85, "Y2": 1.46}, "mean_basin_volumes_Å3": {"Y": 23.0, "At": 45.3, "Cl": 27.2}}, "structure": {"cell": {"a": 15.249, "b": 3.968, "c": 10.769, "beta": 116.59}, "sites": [["Y", "4i", 0.0917, 0, 0.4567], ["Y", "4i", 0.3718, 0, 0.2291], ["At", "4i", 0.1376, 0, 0.0158], ["Cl", "4i", 0.2747, 0, 0.3907], ["Cl", "4i", 0.4406, 0, 0.7345]], "relaxed_in": "r²SCAN+rVV10", "starting_structure": "a guess, made by putting other elements into another crystal's structure, with its cell estimated from like compounds, by learned potentials and a fit to DFT's volumes"}, "ground_state": {"method": "r²SCAN+rVV10", "program": "our DFT code", "energy_above_hull_meV_per_atom": 4, "magnetic_order": "none"}, "notes_on_the_results": {"notes": ["The remaining notes are on the crystal's structure and ground state.", "At its size, the gap in r²SCAN+rVV10 is typically 20 to 40% too narrow, by our tests, and can be under half the real one."]}, "run_times": {"this_property": ["Our DFT code, r²SCAN+rVV10 single point with Bader charges (10 atoms, 144 k-points): 29 s on 16 vCPUs (Intel Xeon)."]}}